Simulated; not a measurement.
{"series": "Adsorption of butyl compounds, BuX, on Si₀.₅Ge₀.₅(100)-(2×1), with one H on each dimer atom", "what_changes": "the head group X", "about": "These values are gathered from the members' own records, and the series may have further members that aren't given here. A pair of members is compared in the methods that have both. The methods disagree on it if two put it in opposite orders, each by more than any stated margin, and it's otherwise too close to tell if one is within that margin. Signs are counted likewise. A percentage is null where the mean size is within the margin. Agreement between methods doesn't show that they're right.", "quantities": [{"quantity": "adsorption energy, in eV", "methods_and_checks": ["Plane-wave PAW DFT, with one adsorbate in a periodic slab's cell. A learned potential proposed the poses, r²SCAN+rVV10 relaxed the best, and the other functionals took its lowest structure, which they relaxed again on metals and left as it was elsewhere, so another form may be lower in them. Each value is for the lowest structure found in which the adsorbate stays whole, counted from the clean slab and the free adsorbate, and is negative for binding. A member that reacted in every start, or in effect in its lowest structure, is missing. Reactions weren't searched for and no barrier was calculated, so a member with no remark on a lower product may be only metastable too. Members can also differ in their cell, as each one's coverage shows, and unlike surfaces in their slab's thickness and in how fully they're ended."], "members": [{"member": "BuNH2", "note": "0.8 per nm²; no bond to the surface; its class is unchecked against measurements", "r²SCAN+rVV10": -0.41, "rev-vdW-DF2": -0.39, "RPBE-D3": -0.38, "HSE06-D3": -0.45, "ωB97M-V": -0.49}, {"member": "BuOH", "note": "0.8 per nm²; no bond to the surface; its class is unchecked against measurements", "r²SCAN+rVV10": -0.43, "rev-vdW-DF2": -0.39, "RPBE-D3": -0.38, "HSE06-D3": -0.47, "ωB97M-V": -0.51}, {"member": "BuSH", "note": "0.8 per nm²; no bond to the surface; its class is unchecked against measurements", "r²SCAN+rVV10": -0.4, "rev-vdW-DF2": -0.38, "RPBE-D3": -0.4, "HSE06-D3": -0.5, "ωB97M-V": -0.49}, {"member": "BuPO3H2", "note": "0.4 per nm²; no bond to the surface; the search also met a lower product of a reaction, at -1.17 eV in r²SCAN+rVV10; its class is unchecked against measurements", "r²SCAN+rVV10": -0.69, "rev-vdW-DF2": -0.65, "RPBE-D3": -0.62, "HSE06-D3": -0.83, "ωB97M-V": -0.81}], "agreement": {"margin": 0.05, "all methods": {"on_each_member's_sign": {"agree": 4, "disagree": 0}, "on_each_pair's_order": {"agree": 3, "disagree": 0, "too_close_to_tell": 3}}, "rev-vdW-DF2 against r²SCAN+rVV10": {"on_each_member's_sign": {"agree": 4, "disagree": 0}, "on_each_pair's_order": {"agree": 3, "disagree": 0, "too_close_to_tell": 3}, "mean_difference": 0.03, "mean_absolute_difference_as_percent_of_the_mean_size": 6.2, "mean_absolute_difference_in_changes_between_members_as_percent_of_their_mean_size": 9.0}, "RPBE-D3 against r²SCAN+rVV10": {"on_each_member's_sign": {"agree": 4, "disagree": 0}, "on_each_pair's_order": {"agree": 3, "disagree": 0, "too_close_to_tell": 3}, "mean_difference": 0.0375, "mean_absolute_difference_as_percent_of_the_mean_size": 7.8, "mean_absolute_difference_in_changes_between_members_as_percent_of_their_mean_size": 25.8}, "HSE06-D3 against r²SCAN+rVV10": {"on_each_member's_sign": {"agree": 4, "disagree": 0}, "on_each_pair's_order": {"agree": 3, "disagree": 0, "too_close_to_tell": 3}, "mean_difference": -0.08, "mean_absolute_difference_as_percent_of_the_mean_size": 16.6, "mean_absolute_difference_in_changes_between_members_as_percent_of_their_mean_size": 40.4}, "ωB97M-V against r²SCAN+rVV10": {"on_each_member's_sign": {"agree": 4, "disagree": 0}, "on_each_pair's_order": {"agree": 3, "disagree": 0, "too_close_to_tell": 3}, "mean_difference": -0.0925, "mean_absolute_difference_as_percent_of_the_mean_size": 19.2, "mean_absolute_difference_in_changes_between_members_as_percent_of_their_mean_size": 14.6}}}]}